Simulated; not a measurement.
{"material": "Pn-3m Ag₂O(110) on F-43m GaAs(110)", "family": "junctions of semiconductors and insulators", "design": {"substrate": "GaAs", "film": "Ag2O", "fit": 1}, "method": "One abrupt interface between two stoichiometric slabs in vacuum, at 0 K, with the film strained to the substrate. Each crystal was relaxed beforehand in r²SCAN+rVV10 in VASP. The learned potential PET-MAD ranked its faces and endings, and with D3 chose the arrangement, and but for a ferromagnet set the film's thinning and inner displacements and each slab's far face, which DFT holds as they are. r²SCAN+rVV10 in our DFT code (PAW, 480 eV, dipole correction) relaxed up to 6 Å on each side of the interface, and the same atoms of each slab alone, for up to three pairs of endings. The values are those of the pair with the highest work of separation less what its two cuts cost in the potential. Band edges are those of the unstrained bulk crystals in HSE06, plus any spin–orbit shift from r²SCAN in VASP, lined up by the atoms' potentials in each slab's middle, and followed to the interface along any field there.", "check_against_measurements": {"summary": "The valence offsets were compared with published measurements on 103 pairs, whatever face was measured, and the conduction offsets on 40, many of them derived from measured gaps. They were 0.91 and 0.93 eV off (root mean square). Half of the valence offsets were within 0.38 eV, but 19 missed by over 1 eV, and the worst by 3.9 eV. Sorted afterwards, those with a face that is said to be made neutral by a partly filled plane, or with a warning of a field, did no better than predicting no change, and those with a gap of over 6 eV were about 1.2 eV off. The work and the dipole are unchecked. About a fifth of the library was added after this comparison: most of its magnets, ordered alloys and semimetals, every crystal of over 24 atoms, and those with Pr, Nd or a noble gas.", "properties": {"valence offset": {"bar": "missed, with a mean error in a change of 0.92 eV, against a bar of 0.35 and 1.76 for predicting no change", "least_change_taken_as_resolved": "0.95 eV"}, "conduction offset": {"bar": "missed, with a mean error in a change of 0.70 eV, against a bar of 0.35 and 1.42 for predicting no change", "least_change_taken_as_resolved": "0.95 eV"}}}, "warnings": ["Nothing tests whether the two crystals would react, or whether this interface could be grown. Other faces, endings or oxygen contents can give very different values."], "caution": "Some of these results are doubtful; see the notes after them.", "substrate": {"formula": "GaAs", "space_group": "F-43m", "lattice_lengths_A": [5.65, 5.65, 5.65], "face": "(110)", "cells_in_the_ending": 1, "outer_planes_before_relaxing": "GaAs, GaAs at 2.0 Å", "hse06_gap_eV": 1.31, "spin_orbit_coupling_included": true, "bare_ionisation_energy_eV": 5.17, "bare_electron_affinity_eV": 3.86}, "film": {"formula": "Ag2O", "space_group": "Pn-3m", "lattice_lengths_A": [4.729, 4.729, 4.729], "face": "(110)", "cells_in_the_ending": 1, "outer_planes_before_relaxing": "Ag, Ag₂O₂ at 1.7 Å", "hse06_gap_eV": 1.03, "spin_orbit_coupling_included": true, "bare_ionisation_energy_eV": 5.47, "bare_electron_affinity_eV": 4.44}, "fit": "2 cells of Ag₂O(110) on 3 of GaAs(110), with [1-10] along [1-1-2], in 67.7 Å² and 156 atoms; the film is strained by +3.5% and +3.5% in the plane and −7.0% along its normal", "values": {"valence_offset_eV": -0.8, "conduction_offset_eV": -1.07, "work_of_separation_J_per_m2": 1.54, "shortest_distance_across_A": 1.85, "interface_dipole_eV": -0.5, "alignment": "staggered (type II), with the lower conduction edge in Ag₂O and the higher valence edge in GaAs"}, "standard_errors": {"valence_offset_eV": 0.2, "conduction_offset_eV": 0.2}, "definitions": {"valence_offset_eV": "The film's valence edge less the substrate's.", "conduction_offset_eV": "The film's conduction edge less the substrate's.", "work_of_separation_J_per_m2": "The energy to part the interface into two relaxed slabs, with the film still strained.", "shortest_distance_across_A": "The shortest distance between an atom of the substrate and one of the film.", "interface_dipole_eV": "How far joining raises the film's levels against the substrate's, from where a common vacuum level puts them.", "standard_errors": "Rough allowances for tied endings, a field in a slab or charge in r²SCAN's bands. They aren't statistical, and leave out the method's own error."}, "search": ["the learned potential PET-MAD, with D3's dispersion, relaxed 32 placings, and has a work of separation of 1.50 J/m² for this one", "GaAs ends, before relaxing and in one cell of its face, in GaAs, GaAs at 2.0 Å", "Ag₂O ends, before relaxing and in one cell of its face, in Ag, Ag₂O₂ at 1.7 Å"], "other_endings": [], "bonding": "shortest distance across 1.85 Å (O–Ga, the film's atom first); contacts within 1.17 times their covalent radii and 0.7 Å of both atoms' shortest: O–Ga 4.4 per nm² at 1.85–1.88 Å, Ag–As 8.9 per nm² at 2.53–2.99 Å", "structure": {"cell_A": [[3.995, 5.65, 0.0], [-7.99, 5.65, 0.0], [0.0, 0.0, 57.6]], "symbols": "Ga As Ga As Ga As Ga As Ga As Ga As Ga As Ga As Ga As Ga As Ga As Ga As Ga As Ga As Ga As Ga As Ga As Ga As Ga As Ga As Ga As Ga As Ga As Ga As Ga As Ga As Ga As Ga As Ga As Ga As Ga As Ga As Ga As Ga As Ga As Ga As Ag Ag Ag O O Ag Ag Ag Ag O O Ag Ag Ag Ag O O Ag Ag Ag Ag O O Ag Ag Ag Ag O O Ag Ag Ag Ag O O Ag Ag Ag Ag O O Ag Ag Ag Ag O O Ag Ag Ag Ag O O Ag Ag Ag Ag O O Ag Ag Ag Ag O O Ag Ag Ag Ag O O Ag Ag Ag Ag O O Ag Ag Ag Ag O O Ag", "substrate_atoms": 72, "positions_from_the_learned_potential_A": [[-2.0, 8.07, 7.61], [-4.0, 6.88, 6.94], [-4.0, 5.66, 9.1], [-6.0, 4.25, 9.2], [-2.0, 8.46, 11.2], [-4.0, 7.04, 11.16], [-3.99, 5.65, 13.18], [-5.99, 4.24, 13.18], [-2.0, 8.47, 15.17], [-3.99, 7.06, 15.17], [-3.99, 5.65, 17.17], [-5.99, 4.24, 17.17], [-2.0, 8.47, 19.17], [-3.99, 7.06, 19.17], [-3.99, 5.65, 21.17], [-5.99, 4.24, 21.17], [-2.0, 8.47, 23.16], [-3.99, 7.06, 23.16], [-3.99, 5.66, 25.19], [-1.98, 9.86, 25.16], [-1.98, 8.46, 27.18], [-4.0, 7.07, 27.19], [-3.94, 5.57, 29.16], [-6.0, 4.24, 29.14], [-6.0, 8.07, 7.61], [-0.01, 1.23, 6.94], [-0.0, 0.01, 9.1], [1.99, 4.25, 9.2], [-5.99, 8.46, 11.2], [-0.0, 1.39, 11.16], [-7.99, 5.65, 13.18], [2.0, 4.24, 13.18], [2.0, 2.82, 15.17], [0.0, 1.41, 15.17], [0.0, 0.0, 17.17], [2.0, 4.24, 17.17], [2.0, 2.82, 19.17], [0.0, 1.41, 19.17], [-7.99, 5.65, 21.17], [2.0, 4.24, 21.17], [2.0, 2.82, 23.16], [0.0, 1.41, 23.16], [-3.98, 11.27, 25.12], [2.0, 4.25, 25.13], [2.01, 2.88, 27.14], [0.03, 1.46, 27.02], [3.95, 5.67, 28.94], [2.04, 4.14, 29.19], [-2.0, 2.42, 7.61], [-0.01, 6.88, 6.94], [-0.0, 5.66, 9.1], [-2.0, 4.25, 9.2], [-2.0, 2.81, 11.2], [-0.0, 7.04, 11.16], [0.0, 5.65, 13.18], [-2.0, 4.24, 13.18], [-2.0, 2.82, 15.17], [0.0, 7.06, 15.17], [0.0, 5.65, 17.17], [-2.0, 4.24, 17.17], [-2.0, 2.82, 19.17], [0.0, 7.06, 19.17], [0.0, 5.65, 21.17], [-2.0, 4.24, 21.17], [-2.0, 2.82, 23.16], [0.0, 7.06, 23.16], [-0.0, 5.66, 25.21], [-2.0, 4.24, 25.16], [-2.0, 2.79, 27.15], [0.0, 7.02, 27.25], [0.02, 5.54, 29.27], [-1.97, 4.15, 29.18], [-2.19, 8.32, 50.66], [-3.65, 3.11, 49.86], [-1.77, 5.78, 49.86], [-3.93, 9.54, 50.12], [-3.7, 5.14, 49.94], [-4.84, 5.93, 48.44], [-3.19, 8.99, 48.19], [-1.97, 5.99, 46.82], [-3.96, 3.18, 46.82], [-6.0, 6.73, 46.9], [-1.89, 8.07, 46.79], [-3.0, 8.83, 45.25], [-5.01, 6.02, 45.25], [-4.01, 3.19, 43.7], [-2.0, 6.01, 43.7], [-4.09, 9.61, 43.7], [-3.91, 5.24, 43.7], [-5.0, 6.01, 42.14], [-3.01, 8.85, 42.14], [-2.01, 6.01, 40.59], [-4.0, 3.19, 40.59], [-6.09, 6.78, 40.59], [-1.91, 8.07, 40.59], [-3.0, 8.83, 39.04], [-5.01, 6.02, 39.03], [-4.01, 3.19, 37.48], [-2.0, 6.01, 37.48], [-4.09, 9.61, 37.48], [-3.91, 5.24, 37.49], [-5.0, 6.01, 35.93], [-3.01, 8.85, 35.92], [-1.71, 6.0, 34.44], [-3.84, 3.3, 34.17], [-6.16, 6.43, 34.29], [-1.7, 8.09, 34.45], [-3.33, 8.45, 33.22], [-5.02, 5.86, 32.57], [-0.97, 8.7, 31.33], [-2.28, 4.76, 31.85], [-5.12, 8.91, 32.35], [-3.82, 6.28, 30.85], [-3.67, 8.5, 30.45], [1.8, 5.49, 50.66], [-7.65, 5.94, 49.86], [-5.77, 8.6, 49.86], [0.06, 6.72, 50.12], [0.3, 2.32, 49.94], [-0.84, 3.1, 48.44], [0.81, 6.17, 48.19], [2.03, 3.17, 46.82], [0.04, 0.36, 46.82], [-2.01, 3.91, 46.9], [2.1, 5.24, 46.79], [0.99, 6.01, 45.25], [-1.01, 3.2, 45.25], [-0.02, 0.36, 43.7], [1.99, 3.19, 43.7], [-0.1, 6.78, 43.7], [0.08, 2.42, 43.7], [-1.01, 3.18, 42.14], [0.99, 6.02, 42.14], [1.98, 3.19, 40.59], [-0.01, 0.36, 40.59], [-2.1, 3.96, 40.59], [2.08, 5.24, 40.59], [0.99, 6.01, 39.04], [-1.01, 3.2, 39.03], [-0.02, 0.36, 37.48], [1.99, 3.19, 37.48], [-0.1, 6.78, 37.48], [0.08, 2.42, 37.49], [-1.01, 3.18, 35.93], [0.99, 6.02, 35.92], [1.77, 2.94, 34.49], [3.9, 5.67, 34.57], [-1.85, 3.94, 34.13], [1.87, 5.09, 34.36], [0.74, 5.77, 32.69], [-0.71, 2.33, 33.09], [3.41, 5.29, 31.86], [1.37, 2.3, 31.21], [-0.14, 6.44, 30.89], [-0.2, 1.16, 30.39], [-2.3, 2.18, 30.75]], "relaxed_positions_A": [[-2.0, 8.07, 7.61], [-4.0, 6.88, 6.94], [-4.0, 5.66, 9.1], [-6.0, 4.25, 9.2], [-2.0, 8.46, 11.2], [-4.0, 7.04, 11.16], [-3.99, 5.65, 13.18], [-5.99, 4.24, 13.18], [-2.0, 8.47, 15.17], [-3.99, 7.06, 15.17], [-3.99, 5.65, 17.17], [-5.99, 4.24, 17.17], [-2.0, 8.47, 19.17], [-3.99, 7.06, 19.17], [-3.99, 5.65, 21.17], [-5.99, 4.24, 21.17], [-2.0, 8.47, 23.16], [-3.99, 7.06, 23.16], [-4.0, 5.67, 25.19], [-1.99, 9.87, 25.16], [-1.99, 8.47, 27.17], [-4.01, 7.08, 27.2], [-3.97, 5.58, 29.18], [-6.01, 4.27, 29.13], [-6.0, 8.07, 7.61], [-0.01, 1.23, 6.94], [-0.0, 0.01, 9.1], [1.99, 4.25, 9.2], [-5.99, 8.46, 11.2], [-0.0, 1.39, 11.16], [-7.99, 5.65, 13.18], [2.0, 4.24, 13.18], [2.0, 2.82, 15.17], [0.0, 1.41, 15.17], [0.0, 0.0, 17.17], [2.0, 4.24, 17.17], [2.0, 2.82, 19.17], [0.0, 1.41, 19.17], [-7.99, 5.65, 21.17], [2.0, 4.24, 21.17], [2.0, 2.82, 23.16], [0.0, 1.41, 23.16], [-3.98, 11.28, 25.12], [2.0, 4.25, 25.14], [2.0, 2.89, 27.15], [0.02, 1.46, 27.03], [3.95, 5.68, 28.96], [2.04, 4.16, 29.21], [-2.0, 2.42, 7.61], [-0.01, 6.88, 6.94], [-0.0, 5.66, 9.1], [-2.0, 4.25, 9.2], [-2.0, 2.81, 11.2], [-0.0, 7.04, 11.16], [0.0, 5.65, 13.18], [-2.0, 4.24, 13.18], [-2.0, 2.82, 15.17], [0.0, 7.06, 15.17], [0.0, 5.65, 17.17], [-2.0, 4.24, 17.17], [-2.0, 2.82, 19.17], [0.0, 7.06, 19.17], [0.0, 5.65, 21.17], [-2.0, 4.24, 21.17], [-2.0, 2.82, 23.16], [0.0, 7.06, 23.16], [-0.0, 5.66, 25.19], [-2.01, 4.25, 25.17], [-2.01, 2.77, 27.12], [-0.02, 7.02, 27.24], [0.05, 5.56, 29.27], [-1.97, 4.2, 29.12], [-2.23, 8.34, 50.64], [-3.69, 3.14, 49.85], [-1.81, 5.8, 49.85], [-3.96, 9.57, 50.11], [-3.73, 5.17, 49.93], [-4.87, 5.95, 48.43], [-3.22, 9.02, 48.17], [-2.0, 6.02, 46.81], [-3.99, 3.21, 46.81], [-6.04, 6.76, 46.89], [-1.93, 8.09, 46.78], [-3.04, 8.86, 45.24], [-5.04, 6.05, 45.23], [-4.05, 3.21, 43.69], [-2.04, 6.04, 43.69], [-4.13, 9.63, 43.69], [-3.95, 5.27, 43.69], [-5.04, 6.03, 42.13], [-3.04, 8.87, 42.13], [-2.05, 6.04, 40.58], [-4.04, 3.21, 40.58], [-6.13, 6.81, 40.58], [-1.95, 8.09, 40.58], [-3.04, 8.86, 39.02], [-5.04, 6.05, 39.02], [-4.05, 3.21, 37.47], [-2.04, 6.04, 37.47], [-4.13, 9.63, 37.47], [-3.95, 5.27, 37.47], [-5.04, 6.03, 35.91], [-3.04, 8.87, 35.91], [-1.75, 5.96, 34.42], [-3.87, 3.27, 34.17], [-6.21, 6.45, 34.3], [-1.69, 8.03, 34.52], [-3.28, 8.41, 33.23], [-5.07, 5.85, 32.57], [-0.95, 8.72, 31.32], [-2.22, 4.77, 31.81], [-5.06, 8.91, 32.37], [-3.82, 6.25, 30.89], [-3.6, 8.45, 30.45], [1.77, 5.52, 50.64], [-7.68, 5.97, 49.85], [-5.8, 8.63, 49.85], [0.03, 6.75, 50.11], [0.26, 2.35, 49.93], [-0.88, 3.13, 48.43], [0.77, 6.2, 48.17], [1.99, 3.19, 46.81], [0.0, 0.38, 46.81], [-2.04, 3.94, 46.89], [2.07, 5.27, 46.78], [0.96, 6.03, 45.24], [-1.05, 3.22, 45.23], [-0.05, 0.39, 43.69], [1.96, 3.21, 43.69], [-0.13, 6.81, 43.69], [0.05, 2.44, 43.69], [-1.04, 3.21, 42.13], [0.95, 6.05, 42.13], [1.95, 3.21, 40.58], [-0.04, 0.39, 40.58], [-2.13, 3.98, 40.58], [2.05, 5.27, 40.58], [0.96, 6.03, 39.02], [-1.05, 3.22, 39.02], [-0.05, 0.39, 37.47], [1.96, 3.21, 37.47], [-0.13, 6.81, 37.47], [0.05, 2.44, 37.47], [-1.04, 3.21, 35.91], [0.95, 6.05, 35.91], [1.73, 2.96, 34.44], [3.83, 5.74, 34.57], [-1.89, 3.9, 34.11], [1.83, 5.1, 34.35], [0.76, 5.79, 32.67], [-0.71, 2.35, 32.97], [3.47, 5.27, 31.86], [1.43, 2.3, 31.17], [-0.13, 6.48, 30.9], [-0.21, 1.19, 30.42], [-2.32, 2.22, 30.65]], "largest_force_eV_per_A": 0.033}, "notes_on_the_results": {"known_limit": "An outer plane is only partly filled on Ag₂O(110) (which keeps Ag of a plane of Ag₂). Such a face's bare levels may be far from a real surface's, and so may the line-up where the crystals hardly bond. The comparison with measurements didn't count these among its partly filled polar planes. The crystals have begun to react or mix, which the values include, where atoms have lost at least half of their shortest bonds to their own crystal and are bonded to the other: 1 Ag of Ag₂O (from O to As). Our DFT code often warns that a k-mesh, which is shifted off Γ, lacks the crystal's symmetry. For 107 bulk crystals with that warning, the HSE06 gaps were within 0.1 eV of VASP's. Its effect on the slabs is untested.", "warnings": ["In r²SCAN's narrower gaps the two crystals' bands overlap, so charge that passes between them may make the offsets too small.", "The interface has rearranged, moving an atom of Ag in Ag₂O by 2.2 Å. The work includes that, and another search could end elsewhere."]}, "run_times": ["structure search with the learned potential PET-MAD and D3 (156 atoms): 274 s on 16 vCPUs (Intel Xeon).", "r²SCAN+rVV10 potentials and edges of a bulk crystal in our DFT code, 2 runs (2 to 6 atoms): 4 to 9 s each on 16 vCPUs (AMD EPYC, Intel Xeon).", "HSE06 band edges of a bulk crystal in our DFT code, 2 runs (2 to 6 atoms): 6 to 11 s each on 16 vCPUs (AMD EPYC, Intel Xeon).", "r²SCAN+rVV10 relaxation of a slab in our DFT code, 3 runs (72 to 156 atoms): 31 to 320 s each on 16 vCPUs (AMD EPYC).", "r²SCAN+rVV10 single point of a slab in our DFT code, 3 runs (72 to 156 atoms): 51 to 257 s each on 16 vCPUs (AMD EPYC, Intel Xeon)."]}